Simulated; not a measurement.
{"material": "P-4m2 AlInAs₂(100) [zincblende (110)] on Pbcn CaB₂O₄(001)", "family": "junctions of semiconductors and insulators", "design": {"substrate": "CaB2O4", "film": "AlInAs2", "fit": 1}, "method": "One abrupt interface between two stoichiometric slabs in vacuum, at 0 K, with the film strained to the substrate. Indices are on the axes of each space group's standard setting. Each crystal was relaxed beforehand in r²SCAN+rVV10 in VASP. The learned potential PET-MAD ranked its faces and endings, and with D3 chose the arrangement, and but for magnetic metals and some other magnets set the film's thinning and inner displacements and each slab's far face, which DFT holds as they are. r²SCAN+rVV10 in our DFT code (PAW, 480 eV, dipole correction) relaxed up to 6 Å on each side of the interface, and the same atoms of each slab alone, for up to three pairs of endings. The values are those of the pair with the highest work of separation less the cost of its two cuts, which is the potential's less what the bare slabs gain in DFT. Band edges are those of the unstrained bulk crystals in HSE06, plus any spin–orbit shift from r²SCAN in VASP, lined up by the atoms' potentials in each slab's middle, and followed to the interface along any field there.", "check_against_measurements": {"summary": "The valence offsets were compared with published measurements on 103 pairs, whatever face was measured, and the conduction offsets on 40, many of them derived from measured gaps. They were 0.91 and 0.93 eV off (root mean square). Half of the valence offsets were within 0.38 eV, but 19 missed by over 1 eV, and the worst by 3.9 eV. Sorted afterwards, those with a face that is said to be made neutral by a partly filled plane, or with a warning of a field, did no better than predicting no change, and those with a gap of over 6 eV were about 1.2 eV off. The work and the dipole are unchecked. About a fifth of the library was added after this comparison: most of its magnets, ordered alloys and semimetals, every crystal of over 24 atoms, and those with Pr, Nd or a noble gas.", "properties": {"valence offset": {"bar": "missed, with a mean error in a change of 0.92 eV, against a bar of 0.35 and 1.76 for predicting no change", "least_change_taken_as_resolved": "0.95 eV"}, "conduction offset": {"bar": "missed, with a mean error in a change of 0.70 eV, against a bar of 0.35 and 1.42 for predicting no change", "least_change_taken_as_resolved": "0.95 eV"}}}, "warnings": ["Under this face, AlInAs₂'s ordered cell has planes with unlike shares of In and Al, where a random alloy's are alike. So its bare levels and the values belong to this ordering and ending, and needn't be the alloy's.", "Only those faces of CaB₂O₄ that have small cells were tried, so it may have one of lower energy.", "AlInAs₂ is a small ordered cell, which stands for a crystal whose mixed atoms are usually disordered. Its gap and band edges may differ from a random one's by a few tenths of an eV.", "Nothing tests how far the two crystals would react in time, or whether this interface could be grown. Other faces, endings or oxygen contents can give very different values."], "substrate": {"formula": "CaB2O4", "space_group": "Pbcn", "lattice_lengths_A": [11.622, 4.276, 6.104], "face": "(001)", "cells_in_the_ending": 1, "outer_planes_before_relaxing": "B₂O₂, O₂ at 0.3 Å, Ca₂ at 1.0 Å, B₂O₂ at 1.6 Å", "on_the_relaxed_bare_face": "each element's outermost atom lies at a depth of 0.0 Å for B, 0.0 Å for O and 0.8 Å for Ca", "hse06_gap_eV": 7.22, "r2scan_rvv10_gap_without_spin_orbit_coupling_eV": 5.96, "spin_orbit_coupling_included": false, "bare_ionisation_energy_eV": 7.33, "bare_electron_affinity_eV": 0.11}, "film": {"formula": "AlInAs2", "space_group": "P-4m2", "lattice_lengths_A": [4.14, 4.14, 5.898], "face": "(100)", "cells_in_the_ending": 1, "outer_planes_before_relaxing": "AlAs, InAs at 2.1 Å", "on_the_relaxed_bare_face": "each element's outermost atom lies at a depth of 0.0 Å for As, 0.7 Å for Al and 2.2 Å for In", "note": "The lattice lengths are the unstrained crystal's, and the bare levels the strained film's.", "hse06_gap_eV": 1.4, "r2scan_rvv10_gap_without_spin_orbit_coupling_eV": 1.22, "spin_orbit_coupling_included": true, "bare_ionisation_energy_eV": 5.49, "bare_electron_affinity_eV": 4.09}, "fit": "2 cells of AlInAs₂(100) on 1 of CaB₂O₄(001), with [010] along [010], in 49.7 Å² and 132 atoms; the film is strained by +3.3% and −1.5% in the plane and −0.1% along its normal", "values": {"valence_offset_eV": 3.16, "conduction_offset_eV": -2.66, "work_of_separation_J_per_m2": 0.66, "shortest_distance_across_A": 1.81, "interface_dipole_eV": 1.32, "alignment": "straddling (type I), with the lower conduction edge in AlInAs₂ and the higher valence edge in AlInAs₂"}, "standard_errors": {}, "definitions": {"valence_offset_eV": "The film's valence edge less the substrate's.", "conduction_offset_eV": "The film's conduction edge less the substrate's.", "work_of_separation_J_per_m2": "The energy to part the interface into two relaxed slabs, with the film still strained.", "shortest_distance_across_A": "The shortest distance between an atom of the substrate and one of the film.", "interface_dipole_eV": "How far joining raises the film's levels against the substrate's, from where a common vacuum level puts them."}, "search": ["the learned potential PET-MAD, with D3's dispersion, relaxed 32 placings of 2 pairs of endings, and has a work of separation of 0.69 J/m² for this one", "CaB₂O₄ ends, before relaxing and in one cell of its face, in B₂O₂, O₂ at 0.3 Å, Ca₂ at 1.0 Å, B₂O₂ at 1.6 Å", "AlInAs₂ ends, before relaxing and in one cell of its face, in AlAs, InAs at 2.1 Å", "AlInAs₂'s indices are on its ordered cell's axes, and its (100) is the (110) face of its parent zincblende"], "other_endings": ["in the same DFT with AlInAs₂ ending in InAs, AlAs at 2.1 Å, which ranks 0.25 J/m² behind: valence offset +2.85 eV, conduction offset −2.97 eV, dipole +0.85 eV and work of separation 0.41 J/m², with a bare ionisation energy of 5.33 eV for AlInAs₂ and In–O nearest across (its joined cell's furthest atom, of O, moved 0.87 Å)"], "bonding": "shortest distance across 1.81 Å (Al–O, the film's atom first); contacts within 1.17 times their covalent radii and 0.7 Å of both atoms' shortest: Al–O 2.0 per nm² at 1.81 Å, As–Ca 2.0 per nm² at 3.02 Å", "structure": {"cell_A": [[4.276, 0.0, 0.0], [0.0, 11.622, 0.0], [0.0, 0.0, 56.0]], "symbols": "O O B B O O Ca Ca O O B B O O O O B B O O Ca Ca O O B B O O O O B B O O Ca Ca O O B B O O O O B B O O Ca Ca O O B B O O O O B B O O Ca Ca O O B B O O O O B B O O Ca Ca O O B B O O In As Al As In As Al As In As Al As In As Al As In As Al As In As Al As In As Al As In As Al As In As Al As In As Al As In As Al As In As Al As", "substrate_atoms": 84, "positions_from_the_learned_potential_A": [[3.28, 4.85, 6.97], [1.14, 0.95, 6.97], [3.69, 3.6, 6.95], [1.55, 2.21, 6.95], [2.94, 2.42, 6.97], [0.8, 3.38, 6.97], [3.38, 0.09, 7.71], [1.24, 5.72, 7.71], [0.58, 8.21, 7.91], [2.72, 9.22, 7.91], [1.35, 9.34, 8.22], [3.49, 8.09, 8.21], [0.89, 10.47, 8.72], [3.04, 6.96, 8.71], [3.3, 1.01, 9.78], [1.16, 4.8, 9.78], [2.86, 2.24, 10.01], [0.73, 3.57, 10.0], [3.62, 3.39, 10.15], [1.48, 2.42, 10.15], [0.99, 11.59, 10.74], [3.12, 5.84, 10.74], [1.47, 9.21, 11.44], [3.61, 8.22, 11.43], [0.71, 8.05, 11.54], [2.85, 9.38, 11.54], [1.15, 6.81, 11.7], [3.29, 10.62, 11.7], [3.13, 4.81, 12.84], [0.99, 1.0, 12.84], [3.56, 3.58, 13.04], [1.42, 2.24, 13.04], [2.81, 2.41, 13.17], [0.67, 3.4, 13.17], [3.3, 0.0, 13.79], [1.16, 5.81, 13.79], [0.67, 8.22, 14.42], [2.81, 9.21, 14.42], [1.42, 9.39, 14.55], [3.56, 8.05, 14.55], [0.99, 10.62, 14.75], [3.13, 6.81, 14.75], [3.29, 1.0, 15.89], [1.15, 4.81, 15.89], [2.85, 2.24, 16.09], [0.72, 3.58, 16.09], [3.61, 3.4, 16.22], [1.47, 2.41, 16.22], [0.98, 0.0, 16.84], [3.11, 5.81, 16.84], [1.47, 9.21, 17.47], [3.61, 8.22, 17.47], [0.72, 8.05, 17.6], [2.85, 9.39, 17.6], [1.15, 6.81, 17.8], [3.29, 10.62, 17.8], [3.11, 4.76, 18.93], [0.99, 0.95, 19.01], [3.55, 3.53, 19.14], [1.42, 2.19, 19.18], [2.8, 2.37, 19.34], [0.66, 3.35, 19.24], [3.3, 11.62, 19.93], [1.11, 5.79, 19.85], [0.6, 8.31, 20.31], [2.73, 9.26, 20.48], [1.35, 9.42, 20.63], [3.51, 8.1, 20.49], [0.91, 10.61, 21.02], [3.11, 6.85, 20.65], [3.22, 0.9, 22.21], [1.09, 4.68, 21.91], [2.8, 2.16, 22.35], [0.66, 3.48, 22.24], [3.56, 3.31, 22.48], [1.41, 2.33, 22.38], [0.93, 0.04, 23.05], [3.15, 5.93, 22.7], [1.48, 9.32, 23.74], [3.61, 8.32, 23.56], [0.73, 8.17, 23.43], [2.85, 9.37, 23.96], [1.15, 7.02, 22.97], [3.35, 10.51, 24.49], [1.19, 2.76, 48.42], [3.33, 9.9, 49.05], [3.33, 11.04, 46.88], [1.19, 0.71, 46.82], [1.19, 2.34, 44.72], [3.33, 9.71, 44.76], [3.32, 11.04, 42.68], [1.19, 0.71, 42.68], [1.18, 2.32, 40.61], [3.32, 9.69, 40.62], [3.32, 11.04, 38.55], [1.19, 0.71, 38.55], [1.18, 2.32, 36.48], [3.32, 9.69, 36.48], [3.32, 11.04, 34.41], [1.19, 0.71, 34.41], [1.18, 2.32, 32.34], [3.32, 9.69, 32.35], [3.33, 11.01, 30.24], [1.19, 0.69, 30.27], [1.19, 2.25, 28.14], [3.33, 9.77, 28.09], [3.31, 11.33, 26.09], [1.17, 1.0, 25.91], [1.19, 8.57, 48.42], [3.33, 4.09, 49.05], [3.33, 5.23, 46.88], [1.19, 6.52, 46.82], [1.19, 8.15, 44.72], [3.33, 3.9, 44.76], [3.32, 5.23, 42.68], [1.19, 6.52, 42.68], [1.18, 8.14, 40.61], [3.32, 3.88, 40.62], [3.32, 5.23, 38.55], [1.19, 6.52, 38.55], [1.18, 8.14, 36.48], [3.32, 3.88, 36.48], [3.32, 5.23, 34.41], [1.19, 6.52, 34.41], [1.18, 8.14, 32.34], [3.32, 3.88, 32.35], [3.32, 5.28, 30.34], [1.18, 6.59, 30.25], [1.19, 8.21, 28.13], [3.34, 3.77, 28.41], [3.37, 5.55, 26.82], [1.23, 6.52, 26.04]], "relaxed_positions_A": [[3.28, 4.85, 6.97], [1.14, 0.95, 6.97], [3.69, 3.6, 6.95], [1.55, 2.21, 6.95], [2.94, 2.42, 6.97], [0.8, 3.38, 6.97], [3.38, 0.09, 7.71], [1.24, 5.72, 7.71], [0.58, 8.21, 7.91], [2.72, 9.22, 7.91], [1.35, 9.34, 8.22], [3.49, 8.09, 8.21], [0.89, 10.47, 8.72], [3.04, 6.96, 8.71], [3.3, 1.01, 9.78], [1.16, 4.8, 9.78], [2.86, 2.24, 10.01], [0.73, 3.57, 10.0], [3.62, 3.39, 10.15], [1.48, 2.42, 10.15], [0.99, 11.59, 10.74], [3.12, 5.84, 10.74], [1.47, 9.21, 11.44], [3.61, 8.22, 11.43], [0.71, 8.05, 11.54], [2.85, 9.38, 11.54], [1.15, 6.81, 11.7], [3.29, 10.62, 11.7], [3.13, 4.81, 12.84], [0.99, 1.0, 12.84], [3.56, 3.58, 13.04], [1.42, 2.24, 13.04], [2.81, 2.41, 13.17], [0.67, 3.4, 13.17], [3.3, 0.0, 13.79], [1.16, 5.81, 13.79], [0.67, 8.22, 14.42], [2.81, 9.21, 14.42], [1.42, 9.39, 14.55], [3.56, 8.05, 14.55], [0.99, 10.62, 14.75], [3.13, 6.81, 14.75], [3.29, 1.0, 15.89], [1.15, 4.81, 15.89], [2.85, 2.24, 16.09], [0.72, 3.58, 16.09], [3.61, 3.4, 16.22], [1.47, 2.41, 16.22], [0.98, 0.0, 16.84], [3.11, 5.81, 16.84], [1.47, 9.21, 17.47], [3.61, 8.22, 17.47], [0.72, 8.05, 17.6], [2.85, 9.39, 17.6], [1.15, 6.81, 17.8], [3.29, 10.62, 17.8], [3.09, 4.75, 18.92], [0.98, 0.95, 19.0], [3.53, 3.53, 19.14], [1.4, 2.19, 19.18], [2.78, 2.37, 19.34], [0.64, 3.35, 19.24], [3.29, 11.61, 19.94], [1.11, 5.81, 19.88], [0.6, 8.32, 20.24], [2.74, 9.25, 20.47], [1.35, 9.41, 20.61], [3.51, 8.1, 20.47], [0.91, 10.59, 21.02], [3.13, 6.84, 20.64], [3.22, 0.9, 22.19], [1.1, 4.69, 21.93], [2.8, 2.16, 22.32], [0.66, 3.48, 22.22], [3.55, 3.32, 22.43], [1.41, 2.32, 22.35], [0.92, 0.03, 23.06], [3.14, 5.97, 22.73], [1.48, 9.33, 23.78], [3.61, 8.32, 23.59], [0.73, 8.19, 23.42], [2.85, 9.39, 23.99], [1.14, 7.1, 22.84], [3.36, 10.54, 24.48], [1.2, 2.77, 48.41], [3.34, 9.91, 49.04], [3.34, 11.05, 46.87], [1.2, 0.73, 46.81], [1.2, 2.35, 44.71], [3.34, 9.72, 44.75], [3.33, 11.05, 42.67], [1.2, 0.72, 42.67], [1.19, 2.34, 40.61], [3.33, 9.7, 40.61], [3.33, 11.05, 38.54], [1.2, 0.72, 38.54], [1.19, 2.34, 36.47], [3.33, 9.7, 36.47], [3.33, 11.05, 34.4], [1.2, 0.72, 34.4], [1.19, 2.34, 32.33], [3.33, 9.7, 32.34], [3.34, 11.02, 30.23], [1.2, 0.7, 30.25], [1.19, 2.28, 28.15], [3.34, 9.77, 28.05], [3.32, 11.36, 26.08], [1.19, 1.04, 25.9], [1.2, 8.58, 48.41], [3.34, 4.1, 49.04], [3.34, 5.24, 46.87], [1.2, 6.54, 46.81], [1.2, 8.16, 44.71], [3.34, 3.91, 44.75], [3.33, 5.24, 42.67], [1.2, 6.53, 42.67], [1.19, 8.15, 40.61], [3.33, 3.89, 40.61], [3.33, 5.24, 38.54], [1.2, 6.53, 38.54], [1.19, 8.15, 36.47], [3.33, 3.89, 36.47], [3.33, 5.24, 34.4], [1.2, 6.53, 34.4], [1.19, 8.15, 32.33], [3.33, 3.89, 32.34], [3.33, 5.3, 30.34], [1.19, 6.61, 30.22], [1.2, 8.21, 28.09], [3.33, 3.79, 28.4], [3.37, 5.53, 26.77], [1.23, 6.52, 25.98]], "largest_force_eV_per_A": 0.048}, "run_times": ["structure search with the learned potential PET-MAD and D3 (132 atoms): 620 s on 16 vCPUs (AMD EPYC).", "r²SCAN+rVV10 potentials and edges of a bulk crystal in our DFT code, 2 runs (4 to 28 atoms): 4 to 9 s each on 16 vCPUs (AMD EPYC).", "HSE06 band edges of a bulk crystal in our DFT code (28 atoms): 10 s on 60 vCPUs (AMD EPYC).", "HSE06 band edges of a bulk crystal in our DFT code (4 atoms): 7 s on 16 vCPUs (AMD EPYC).", "r²SCAN+rVV10 relaxation of a slab in our DFT code, 5 runs (48 to 132 atoms): 78 to 692 s each on 16 vCPUs (Intel Xeon).", "r²SCAN+rVV10 single point of a slab in our DFT code, 5 runs (48 to 132 atoms): 49 to 149 s each on 16 vCPUs (AMD EPYC, Intel Xeon)."]}